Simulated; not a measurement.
{"formula": "V2RuSi", "space_group": "Ama2", "property": "Bader charges", "method": {"name": "r²SCAN, with Bader's analysis of the density", "program": "our DFT code", "known_error": "In our tests on over 100 crystals, our DFT code's and VASP's mean charges of an element differed by 0.01 e in the median, and by about 0.3 e at most, in perchlorates, where our DFT code's match a calculation with all the electrons."}, "notes": ["Sites are numbered by element in the order of the structure's list, and are given only where an element's atoms differ by 0.05 e or more.", "A Bader charge is not an oxidation state: in a salt it's usually smaller, and in an alloy it also counts how the atoms share the space.", "Our own script averages the atoms' charges, and gives any maximum of the density on a bond between two like atoms of a non-metal or metalloid to those atoms.", "Electrons between the atoms, as in an electride, count as an atom's unless the density has a maximum there."], "values": {"mean_charges_e": {"V": 0.83, "Ru": -0.98, "Si": -0.67}, "charges_of_unlike_sites_e": {"V1": 0.74, "V2": 0.92}, "mean_basin_volumes_Å3": {"V": 9.9, "Ru": 16.6, "Si": 14.4}}, "structure": {"cell": {"a": 4.597, "b": 6.676, "c": 6.642}, "sites": [["V", "4a", 0, 0, 0], ["V", "4b", 0.25, 0.117, 0.3747], ["Ru", "4b", 0.25, 0.3679, 0.123], ["Si", "4b", 0.25, 0.25, 0.7454]], "relaxed_in": "r²SCAN", "starting_structure": "a guess, made by putting other elements into another crystal's structure, and relaxing or resizing it with learned potentials"}, "ground_state": {"method": "r²SCAN", "program": "our DFT code", "energy_above_hull_meV_per_atom": 12, "magnetic_order": "none"}, "run_times": {"this_property": ["Our DFT code, r²SCAN single point with Bader charges (8 atoms, 864 k-points): 47 s on 4 vCPUs (AMD EPYC)."]}}